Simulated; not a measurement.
{"series": "The size of Fe on a site of Ga in crystals with a gap, at the charge -1", "what_changes": "the host", "about": "These values are gathered from the members' own records, and the series may have further members that aren't given here. A pair of members is compared in the methods that have both. The methods disagree on it if two put it in opposite orders, each by more than any stated margin, and it's otherwise too close to tell if one is within that margin. Signs are counted likewise. A percentage is null where the mean size is within the margin. Agreement between methods doesn't show that they're right.", "quantities": [{"quantity": "the relaxation volume with the Fermi level tied to the valence band's edge, in Å³", "methods_and_checks": ["Plane-wave PAW DFT, from supercells' stresses, with each method on its own lattice. Against measurements, and as a share of their mean size, HSE06 missed the volumes of 12 dopants in Si, Ge, GaAs and diamond by 20% on average, the pressure shifts of 16 levels in Si, Ge, GaAs and InP by 19%, and the traceless dipoles of 6 defects in Si and diamond by 26%, with every clear sign right. Most of those levels' shifts are largely the band's own. No other host was checked, and so no oxide or nitride."], "members": [{"member": "In0.5Ga0.5As ordered in (001) planes", "HSE06": 0.5, "DD-r²SCAN": -0.6, "r²SCAN": -2.1}, {"member": "wurtzite GaN", "HSE06": 3.2, "DD-r²SCAN": 3.2, "HSEsol": 2.8}, {"member": "zinc-blende GaAs", "HSE06": 0.9, "DD-r²SCAN": 0.0, "r²SCAN": -1.2}, {"member": "zinc-blende GaSb", "HSE06": 0.2, "DD-r²SCAN": -1.6, "r²SCAN": -3.1}, {"member": "β-Ga2O3", "HSE06": 5.2, "DD-r²SCAN": 5.2, "r²SCAN": 5.3}], "agreement": {"margin": 0.7, "all methods": {"on_each_member's_sign": {"agree": 2, "disagree": 1, "too_close_to_tell": 2}, "on_each_pair's_order": {"agree": 7, "disagree": 0, "too_close_to_tell": 3}}, "DD-r²SCAN against HSE06": {"on_each_member's_sign": {"agree": 2, "disagree": 0, "too_close_to_tell": 3}, "on_each_pair's_order": {"agree": 7, "disagree": 0, "too_close_to_tell": 3}, "mean_difference": -0.76, "mean_absolute_difference_as_percent_of_the_mean_size": 38.0, "mean_absolute_difference_in_changes_between_members_as_percent_of_their_mean_size": 37.0}, "r²SCAN against HSE06": {"on_each_member's_sign": {"agree": 1, "disagree": 1, "too_close_to_tell": 2}, "on_each_pair's_order": {"agree": 3, "disagree": 0, "too_close_to_tell": 3}, "mean_difference": -1.98, "mean_absolute_difference_as_percent_of_the_mean_size": 119.1, "mean_absolute_difference_in_changes_between_members_as_percent_of_their_mean_size": 69.5}}}]}